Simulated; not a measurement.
{"formula": "CaMg3Ni2", "space_group": "P6/mmm", "property": "plasma frequency and Fermi velocity", "method": {"name": "r²SCAN", "program": "The DFT code and BoltzTraP2 26.3.1", "known_error": "In our tests on 28 metals, its plasma frequencies missed the measured ones by 13% in the median and were mostly too high, most of all in the magnets Fe and FeSn, at 1.7 and 2.6 times the measured."}, "notes": ["BoltzTraP2 interpolated the bands from 2325 irreducible k-points. The sums over the Fermi surface are at 300 K, without spin–orbit coupling. The plasma frequency is Drude's, unscreened. All electrons are taken to have one mean free path λ, which isn't calculated. Correlations that make electrons heavier are left out."], "values": {"plasma_frequency_eV": 4.62, "rms_fermi_velocity_1e5_m_per_s": 5.35, "resistivity_times_mean_free_path_1e-16_ohm_m2": 13.1, "lowest_plasma_frequency_eV": 3.88, "highest_plasma_frequency_eV": 5.81, "resistivity_times_mean_free_path_along_best_axis_1e-16_ohm_m2": 9.19, "resistivity_times_mean_free_path_along_worst_axis_1e-16_ohm_m2": 16.6}, "structure": {"cell": {"a": 9.652, "c": 4.311}, "sites": [["Ca", "1a", 0, 0, 0], ["Ca", "2d", "1/3", "2/3", 0.5], ["Mg", "3f", 0.5, 0, 0], ["Mg", "6k", 0.2937, 0, 0.5], ["Ni", "6l", 0.1755, 0.351, 0]], "relaxed_in": "r²SCAN", "starting_structure": "a guess, made by putting other elements into another crystal's structure, and relaxing or resizing it with learned potentials"}, "ground_state": {"method": "r²SCAN", "program": "dft", "energy_above_hull_meV_per_atom": 104, "magnetic_order": "none"}, "notes_on_the_results": {"notes": ["The plasma frequency is 3.88 eV in the ab plane and 5.81 along c, with a root mean square of 4.62. On their own k-mesh, these sums have 0.55 states per eV and atom at the Fermi level.", "The resistivity times λ is 16.6 × 10⁻¹⁶ Ω m² in the ab plane and 9.19 along c, with a harmonic mean of 13.1."]}, "run_times": {"this_property": ["r²SCAN single point with band energies, 13 runs (18 atoms, 144 k-points): from 9 s (bands at 30 k-points) to 83 s (bands at 880 k-points) on 16 vCPUs, summing to 8.8 min.", "BoltzTraP2, band interpolation and Boltzmann transport, 6 runs (18 atoms, 10 bands): from 3 s (30 irreducible k-points) to 47 s (2,325 irreducible k-points) on 4 vCPUs (AMD EPYC), summing to 75 s.", "Together these used 2.4 vCPU-hours."]}}